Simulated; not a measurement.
{"material": "Pa-3 PtP₂(100) on Pbcm CaNb₂O₄(100)", "family": "junctions of semiconductors and insulators", "design": {"substrate": "CaNb2O4", "film": "PtP2", "fit": 1}, "method": "One abrupt interface between two stoichiometric slabs in vacuum, at 0 K, with the film strained to the substrate. Indices are on the axes of each space group's standard setting. Each crystal was relaxed beforehand in r²SCAN+rVV10 in VASP. The learned potential PET-MAD ranked its faces and endings, and with D3 chose the arrangement, and but for magnetic metals and some other magnets set the film's thinning and inner displacements and each slab's far face, which DFT holds as they are. r²SCAN+rVV10 in our DFT code (PAW, 480 eV, dipole correction) relaxed up to 6 Å on each side of the interface, and the same atoms of each slab alone, for up to three pairs of endings. The values are those of the pair with the highest work of separation less the cost of its two cuts, which is the potential's less what the bare slabs gain in DFT. Band edges are those of the unstrained bulk crystals in HSE06, plus any spin–orbit shift from r²SCAN in VASP, lined up by the atoms' potentials in each slab's middle, and followed to the interface along any field there.", "check_against_measurements": {"summary": "The valence offsets were compared with published measurements on 103 pairs, whatever face was measured, and the conduction offsets on 40, many of them derived from measured gaps. They were 0.91 and 0.93 eV off (root mean square). Half of the valence offsets were within 0.38 eV, but 19 missed by over 1 eV, and the worst by 3.9 eV. Sorted afterwards, those with a face that is said to be made neutral by a partly filled plane, or with a warning of a field, did no better than predicting no change, and those with a gap of over 6 eV were about 1.2 eV off. The work and the dipole are unchecked. About a fifth of the library was added after this comparison: most of its magnets, ordered alloys and semimetals, every crystal of over 24 atoms, and those with Pr, Nd or a noble gas.", "properties": {"valence offset": {"bar": "missed, with a mean error in a change of 0.92 eV, against a bar of 0.35 and 1.76 for predicting no change", "least_change_taken_as_resolved": "0.95 eV"}, "conduction offset": {"bar": "missed, with a mean error in a change of 0.70 eV, against a bar of 0.35 and 1.42 for predicting no change", "least_change_taken_as_resolved": "0.95 eV"}}}, "warnings": ["Only those faces of CaNb₂O₄ that have small cells were tried, so it may have one of lower energy.", "Nothing tests how far the two crystals would react in time, or whether this interface could be grown. Other faces, endings or oxygen contents can give very different values."], "caution": "Some of these results are doubtful; see the notes after them.", "substrate": {"formula": "CaNb2O4", "space_group": "Pbcm", "lattice_lengths_A": [5.048, 11.88, 5.831], "face": "(100)", "cells_in_the_ending": 1, "outer_planes_before_relaxing": "Nb₂, O₄ at 0.8 Å, Ca₂Nb₂ at 2.4 Å (the cut goes through a plane of O₈, and leaves it partly filled, with O₄)", "on_the_relaxed_bare_face": "each element's outermost atom lies at a depth of 0.0 Å for Nb, 0.7 Å for O and 2.3 Å for Ca", "hse06_gap_eV": 2.09, "r2scan_rvv10_gap_without_spin_orbit_coupling_eV": 1.5, "spin_orbit_coupling_included": true, "bare_ionisation_energy_eV": 4.18, "bare_electron_affinity_eV": 2.08}, "film": {"formula": "PtP2", "space_group": "Pa-3", "lattice_lengths_A": [5.713, 5.713, 5.713], "face": "(100)", "cells_in_the_ending": 1, "outer_planes_before_relaxing": "P₂, Pt₂ at 0.6 Å, P₂ at 1.3 Å, P₂ at 2.9 Å", "on_the_relaxed_bare_face": "each element's outermost atom lies at a depth of 0.0 Å for P and 0.7 Å for Pt", "note": "The lattice lengths are the unstrained crystal's, and the bare levels the strained film's.", "hse06_gap_eV": 1.76, "r2scan_rvv10_gap_without_spin_orbit_coupling_eV": 1.41, "spin_orbit_coupling_included": true, "bare_ionisation_energy_eV": 6.11, "bare_electron_affinity_eV": 4.35}, "fit": "2 cells of PtP₂(100) on 1 of CaNb₂O₄(100), with [010] along [001], in 69.3 Å² and 236 atoms; the film is strained by +4.0% and +2.1% in the plane and −0.9% along its normal", "values": {"valence_offset_eV": -0.37, "conduction_offset_eV": -0.7, "work_of_separation_J_per_m2": 1.52, "shortest_distance_across_A": 2.52, "interface_dipole_eV": 1.57, "alignment": "staggered (type II), with the lower conduction edge in PtP₂ and the higher valence edge in CaNb₂O₄"}, "standard_errors": {"work_of_separation_J_per_m2": 0.07, "valence_offset_eV": 0.11, "conduction_offset_eV": 0.11, "interface_dipole_eV": 0.36, "shortest_distance_across_A": 0.01}, "definitions": {"valence_offset_eV": "The film's valence edge less the substrate's.", "conduction_offset_eV": "The film's conduction edge less the substrate's.", "work_of_separation_J_per_m2": "The energy to part the interface into two relaxed slabs, with the film still strained.", "shortest_distance_across_A": "The shortest distance between an atom of the substrate and one of the film.", "interface_dipole_eV": "How far joining raises the film's levels against the substrate's, from where a common vacuum level puts them.", "standard_errors": "Rough allowances for tied endings, a field in a slab, charge in r²SCAN's bands or a semimetal's gap on the k-mesh. They aren't statistical, and leave out the method's own error."}, "search": ["the learned potential PET-MAD, with D3's dispersion, relaxed 32 placings of 2 pairs of endings, and has a work of separation of 1.76 J/m² for this one", "CaNb₂O₄ ends, before relaxing and in one cell of its face, in Nb₂, O₄ at 0.8 Å, Ca₂Nb₂ at 2.4 Å (the cut goes through a plane of O₈, and leaves it partly filled, with O₄)", "PtP₂ ends, before relaxing and in one cell of its face, in P₂, Pt₂ at 0.6 Å, P₂ at 1.3 Å, P₂ at 2.9 Å"], "other_endings": ["in the same DFT with CaNb₂O₄ ending in Nb₂, O₄ at 0.8 Å, Ca₂ at 1.8 Å, Nb₂ at 2.5 Å (the cut goes through a plane of O₈, and leaves it partly filled, with O₄), which ranks 0.08 J/m² behind: valence offset −0.53 eV, conduction offset −0.87 eV, dipole +2.27 eV and work of separation 1.66 J/m², with a bare ionisation energy of 3.31 eV for CaNb₂O₄ and P–Nb nearest across (its joined cell's furthest atom, of P, moved 0.47 Å; less sure, for a field in a slab, next to no gap in the joined cell and states deep in a bare slab's gap)", "another pair of endings ties with the first, in this ranking or in the potential's alone, so its values could have come first"], "bonding": "shortest distance across 2.52 Å (P–Nb, the film's atom first); contacts within 1.17 times their covalent radii and 0.7 Å of both atoms' shortest: P–Nb 4.3 per nm² at 2.52–2.79 Å, Pt–Nb 4.3 per nm² at 2.90–3.26 Å", "structure": {"cell_A": [[5.831, 0.0, 0.0], [0.0, 11.88, 0.0], [0.0, 0.0, 64.0]], "symbols": "Nb Nb O O O O Ca Ca Nb Nb O O O O O O O O Nb Nb Ca Ca Nb Nb O O O O O O O O Nb Nb Ca Ca Nb Nb O O O O O O O O Nb Nb Ca Ca Nb Nb O O O O O O O O Nb Nb Ca Ca Nb Nb O O O O O O O O Nb Nb Ca Ca Nb Nb O O O O O O O O Nb Nb Ca Ca Nb Nb O O O O O O O O Nb Nb Ca Ca Nb Nb O O O O O O O O Nb Nb Ca Ca Nb Nb O O O O O O O O Nb Nb Ca Ca O O O O Nb Nb P P Pt Pt P P P P Pt Pt P P P P Pt Pt P P P P Pt Pt P P P P Pt Pt P P P P Pt Pt P P P P Pt Pt P P P P Pt Pt P P P P Pt Pt P P P P Pt Pt P P P P Pt Pt P P P P Pt Pt P P P P Pt Pt P P P P Pt Pt P P P P Pt Pt P P P P Pt Pt P P", "substrate_atoms": 140, "positions_from_the_learned_potential_A": [[0.0, 8.91, 7.51], [2.92, 8.91, 7.51], [4.37, 7.62, 8.15], [1.46, 10.2, 8.15], [4.37, 10.25, 8.17], [1.46, 7.57, 8.17], [4.37, 0.11, 9.83], [1.46, 5.83, 9.82], [4.37, 8.88, 9.89], [1.46, 8.94, 9.89], [2.9, 1.63, 10.73], [0.01, 1.63, 10.73], [2.92, 4.32, 10.73], [5.82, 4.31, 10.72], [2.94, 10.24, 10.72], [5.81, 10.24, 10.72], [2.89, 7.58, 10.71], [0.02, 7.58, 10.71], [1.46, 3.02, 11.5], [4.37, 2.92, 11.5], [1.46, 11.85, 11.66], [4.37, 5.97, 11.66], [5.83, 8.91, 12.43], [2.91, 8.91, 12.43], [1.46, 1.71, 13.15], [4.37, 4.23, 13.15], [1.46, 4.27, 13.16], [4.38, 1.67, 13.16], [4.37, 7.6, 13.25], [1.46, 10.22, 13.25], [4.37, 10.18, 13.27], [1.46, 7.64, 13.26], [0.0, 2.97, 13.99], [2.92, 2.97, 13.99], [4.37, 0.04, 14.76], [1.46, 5.9, 14.76], [4.37, 8.87, 14.92], [1.46, 8.95, 14.92], [2.89, 1.64, 15.69], [0.03, 1.64, 15.69], [2.94, 4.3, 15.69], [5.8, 4.3, 15.69], [2.94, 10.24, 15.77], [5.8, 10.24, 15.77], [2.89, 7.58, 15.77], [0.03, 7.58, 15.77], [1.46, 3.01, 16.53], [4.37, 2.93, 16.53], [1.46, 11.84, 16.69], [4.37, 5.98, 16.69], [0.0, 8.91, 17.47], [2.92, 8.91, 17.47], [1.46, 1.7, 18.18], [4.37, 4.24, 18.18], [1.46, 4.28, 18.22], [4.37, 1.66, 18.22], [4.37, 7.6, 18.29], [1.46, 10.22, 18.29], [4.37, 10.18, 18.32], [1.46, 7.64, 18.32], [0.0, 2.97, 19.04], [2.92, 2.97, 19.04], [4.37, 0.04, 19.81], [1.46, 5.9, 19.81], [4.37, 8.87, 19.97], [1.46, 8.95, 19.97], [2.89, 1.64, 20.74], [0.03, 1.64, 20.74], [2.94, 4.3, 20.74], [5.8, 4.3, 20.74], [2.94, 10.24, 20.82], [5.8, 10.24, 20.82], [2.89, 7.58, 20.82], [0.03, 7.58, 20.82], [1.46, 3.01, 21.58], [4.37, 2.93, 21.58], [1.46, 11.84, 21.74], [4.37, 5.98, 21.74], [0.0, 8.91, 22.51], [2.92, 8.91, 22.51], [1.46, 1.7, 23.23], [4.37, 4.24, 23.23], [1.46, 4.28, 23.26], [4.37, 1.66, 23.26], [4.37, 7.6, 23.34], [1.46, 10.22, 23.34], [4.37, 10.18, 23.37], [1.46, 7.64, 23.37], [0.0, 2.97, 24.09], [2.92, 2.97, 24.09], [4.37, 0.04, 24.86], [1.46, 5.9, 24.86], [4.37, 8.87, 25.02], [1.46, 8.95, 25.02], [2.89, 1.64, 25.79], [0.03, 1.64, 25.79], [2.94, 4.3, 25.79], [5.8, 4.3, 25.79], [2.94, 10.24, 25.86], [5.8, 10.24, 25.86], [2.89, 7.58, 25.86], [0.03, 7.58, 25.86], [1.46, 3.01, 26.63], [4.37, 2.93, 26.63], [1.46, 11.84, 26.79], [4.37, 5.98, 26.79], [0.0, 8.91, 27.56], [2.92, 8.91, 27.56], [1.44, 1.7, 28.26], [4.35, 4.23, 28.26], [1.44, 4.28, 28.28], [4.36, 1.65, 28.28], [4.38, 7.62, 28.4], [1.46, 10.2, 28.4], [4.38, 10.16, 28.42], [1.47, 7.66, 28.42], [5.81, 2.97, 29.09], [2.9, 2.96, 29.09], [4.37, 0.04, 29.94], [1.49, 5.91, 29.93], [4.39, 8.86, 30.09], [1.48, 8.97, 30.09], [2.87, 1.65, 30.78], [5.8, 1.66, 30.79], [2.91, 4.28, 30.76], [5.77, 4.31, 30.76], [2.93, 10.24, 30.87], [0.01, 10.25, 30.86], [2.95, 7.58, 30.87], [0.05, 7.59, 30.85], [1.41, 3.0, 31.56], [4.32, 2.96, 31.61], [1.47, 11.58, 32.16], [4.54, 6.23, 32.12], [1.43, 1.77, 33.22], [4.3, 4.27, 33.23], [1.38, 4.28, 33.13], [4.27, 1.79, 33.29], [5.77, 3.0, 34.06], [2.81, 3.09, 34.04], [2.86, 1.08, 56.49], [4.31, 4.05, 56.49], [4.98, 1.87, 55.87], [2.18, 4.84, 55.87], [1.47, 2.52, 55.51], [5.7, 11.43, 55.51], [2.78, 11.46, 53.73], [4.39, 2.55, 53.73], [5.04, 4.85, 53.16], [2.12, 1.88, 53.16], [1.47, 4.18, 52.57], [5.69, 1.21, 52.57], [2.77, 1.23, 50.96], [4.4, 4.2, 50.96], [5.04, 1.88, 50.35], [2.12, 4.85, 50.35], [1.48, 2.53, 49.74], [5.68, 11.44, 49.74], [2.77, 11.44, 48.13], [4.4, 2.53, 48.13], [5.04, 4.85, 47.52], [2.13, 1.88, 47.52], [1.48, 4.19, 46.91], [5.68, 1.23, 46.91], [2.77, 1.23, 45.3], [4.4, 4.2, 45.3], [5.04, 1.88, 44.69], [2.12, 4.85, 44.69], [1.48, 2.53, 44.08], [5.68, 11.44, 44.08], [2.77, 11.44, 42.47], [4.4, 2.53, 42.47], [5.04, 4.85, 41.86], [2.13, 1.88, 41.86], [1.48, 4.19, 41.25], [5.68, 1.23, 41.25], [2.78, 1.19, 39.66], [4.4, 4.19, 39.66], [5.05, 1.87, 39.07], [2.14, 4.87, 39.07], [1.46, 2.54, 38.56], [5.69, 11.43, 38.46], [2.78, 11.35, 36.68], [4.38, 2.5, 36.67], [5.08, 4.8, 36.31], [2.12, 1.79, 36.44], [1.44, 4.01, 35.96], [5.81, 1.06, 35.77], [2.86, 7.02, 56.49], [4.31, 9.99, 56.49], [4.98, 7.81, 55.87], [2.18, 10.78, 55.87], [1.47, 8.46, 55.51], [5.7, 5.49, 55.51], [2.78, 5.52, 53.73], [4.39, 8.49, 53.73], [5.04, 10.79, 53.16], [2.12, 7.82, 53.16], [1.47, 10.12, 52.57], [5.69, 7.15, 52.57], [2.77, 7.17, 50.96], [4.4, 10.14, 50.96], [5.04, 7.82, 50.35], [2.12, 10.79, 50.35], [1.48, 8.47, 49.74], [5.68, 5.5, 49.74], [2.77, 5.5, 48.13], [4.4, 8.47, 48.13], [5.04, 10.79, 47.52], [2.13, 7.82, 47.52], [1.48, 10.13, 46.91], [5.68, 7.17, 46.91], [2.77, 7.17, 45.3], [4.4, 10.14, 45.3], [5.04, 7.82, 44.69], [2.12, 10.79, 44.69], [1.48, 8.47, 44.08], [5.68, 5.5, 44.08], [2.77, 5.5, 42.47], [4.4, 8.47, 42.47], [5.04, 10.79, 41.86], [2.13, 7.82, 41.86], [1.48, 10.13, 41.25], [5.68, 7.17, 41.25], [2.78, 7.16, 39.62], [4.39, 10.11, 39.62], [5.04, 7.82, 39.01], [2.13, 10.76, 39.02], [1.48, 8.47, 38.41], [5.68, 5.54, 38.48], [2.82, 5.54, 36.76], [4.4, 8.43, 36.64], [5.09, 10.74, 36.27], [2.07, 7.8, 36.23], [1.43, 10.01, 35.49], [5.72, 7.02, 35.48]], "relaxed_positions_A": [[0.0, 8.91, 7.51], [2.92, 8.91, 7.51], [4.37, 7.62, 8.15], [1.46, 10.2, 8.15], [4.37, 10.25, 8.17], [1.46, 7.57, 8.17], [4.37, 0.11, 9.83], [1.46, 5.83, 9.82], [4.37, 8.88, 9.89], [1.46, 8.94, 9.89], [2.9, 1.63, 10.73], [0.01, 1.63, 10.73], [2.92, 4.32, 10.73], [5.82, 4.31, 10.72], [2.94, 10.24, 10.72], [5.81, 10.24, 10.72], [2.89, 7.58, 10.71], [0.02, 7.58, 10.71], [1.46, 3.02, 11.5], [4.37, 2.92, 11.5], [1.46, 11.85, 11.66], [4.37, 5.97, 11.66], [5.83, 8.91, 12.43], [2.91, 8.91, 12.43], [1.46, 1.71, 13.15], [4.37, 4.23, 13.15], [1.46, 4.27, 13.16], [4.38, 1.67, 13.16], [4.37, 7.6, 13.25], [1.46, 10.22, 13.25], [4.37, 10.18, 13.27], [1.46, 7.64, 13.26], [0.0, 2.97, 13.99], [2.92, 2.97, 13.99], [4.37, 0.04, 14.76], [1.46, 5.9, 14.76], [4.37, 8.87, 14.92], [1.46, 8.95, 14.92], [2.89, 1.64, 15.69], [0.03, 1.64, 15.69], [2.94, 4.3, 15.69], [5.8, 4.3, 15.69], [2.94, 10.24, 15.77], [5.8, 10.24, 15.77], [2.89, 7.58, 15.77], [0.03, 7.58, 15.77], [1.46, 3.01, 16.53], [4.37, 2.93, 16.53], [1.46, 11.84, 16.69], [4.37, 5.98, 16.69], [0.0, 8.91, 17.47], [2.92, 8.91, 17.47], [1.46, 1.7, 18.18], [4.37, 4.24, 18.18], [1.46, 4.28, 18.22], [4.37, 1.66, 18.22], [4.37, 7.6, 18.29], [1.46, 10.22, 18.29], [4.37, 10.18, 18.32], [1.46, 7.64, 18.32], [0.0, 2.97, 19.04], [2.92, 2.97, 19.04], [4.37, 0.04, 19.81], [1.46, 5.9, 19.81], [4.37, 8.87, 19.97], [1.46, 8.95, 19.97], [2.89, 1.64, 20.74], [0.03, 1.64, 20.74], [2.94, 4.3, 20.74], [5.8, 4.3, 20.74], [2.94, 10.24, 20.82], [5.8, 10.24, 20.82], [2.89, 7.58, 20.82], [0.03, 7.58, 20.82], [1.46, 3.01, 21.58], [4.37, 2.93, 21.58], [1.46, 11.84, 21.74], [4.37, 5.98, 21.74], [0.0, 8.91, 22.51], [2.92, 8.91, 22.51], [1.46, 1.7, 23.23], [4.37, 4.24, 23.23], [1.46, 4.28, 23.26], [4.37, 1.66, 23.26], [4.37, 7.6, 23.34], [1.46, 10.22, 23.34], [4.37, 10.18, 23.37], [1.46, 7.64, 23.37], [0.0, 2.97, 24.09], [2.92, 2.97, 24.09], [4.37, 0.04, 24.86], [1.46, 5.9, 24.86], [4.37, 8.87, 25.02], [1.46, 8.95, 25.02], [2.89, 1.64, 25.79], [0.03, 1.64, 25.79], [2.94, 4.3, 25.79], [5.8, 4.3, 25.79], [2.94, 10.24, 25.86], [5.8, 10.24, 25.86], [2.89, 7.58, 25.86], [0.03, 7.58, 25.86], [1.46, 3.01, 26.63], [4.37, 2.93, 26.63], [1.46, 11.84, 26.79], [4.37, 5.98, 26.79], [0.0, 8.91, 27.56], [2.92, 8.91, 27.56], [1.46, 1.71, 28.27], [4.37, 4.24, 28.25], [1.46, 4.29, 28.29], [4.38, 1.66, 28.3], [4.38, 7.64, 28.4], [1.46, 10.2, 28.38], [4.38, 10.16, 28.42], [1.46, 7.68, 28.44], [5.83, 2.98, 29.11], [2.92, 2.98, 29.11], [4.38, 0.05, 29.93], [1.48, 5.94, 29.92], [4.38, 8.9, 30.1], [1.47, 8.99, 30.1], [2.89, 1.67, 30.82], [5.85, 1.67, 30.84], [2.95, 4.34, 30.77], [5.81, 4.33, 30.78], [2.92, 10.29, 30.83], [0.01, 10.29, 30.83], [2.93, 7.62, 30.85], [0.02, 7.62, 30.84], [1.46, 3.06, 31.61], [4.36, 3.0, 31.62], [1.47, 11.77, 31.94], [4.44, 6.22, 31.96], [1.5, 1.84, 33.27], [4.39, 4.34, 33.2], [1.46, 4.32, 33.21], [4.29, 1.88, 33.36], [5.83, 3.05, 34.06], [2.91, 3.22, 34.13], [2.75, 0.93, 56.61], [4.2, 3.9, 56.62], [4.88, 1.72, 56.0], [2.07, 4.69, 56.0], [1.36, 2.37, 55.64], [5.59, 11.28, 55.64], [2.67, 11.31, 53.86], [4.28, 2.4, 53.86], [4.93, 4.7, 53.29], [2.01, 1.74, 53.29], [1.36, 4.03, 52.7], [5.59, 1.06, 52.7], [2.66, 1.08, 51.09], [4.29, 4.05, 51.09], [4.93, 1.73, 50.48], [2.01, 4.7, 50.47], [1.37, 2.39, 49.86], [5.57, 11.29, 49.86], [2.66, 11.29, 48.25], [4.29, 2.38, 48.26], [4.93, 4.7, 47.65], [2.02, 1.73, 47.65], [1.37, 4.05, 47.03], [5.58, 1.08, 47.03], [2.66, 1.08, 45.43], [4.29, 4.05, 45.43], [4.93, 1.73, 44.81], [2.01, 4.7, 44.81], [1.37, 2.39, 44.2], [5.57, 11.29, 44.2], [2.66, 11.29, 42.59], [4.29, 2.38, 42.59], [4.93, 4.7, 41.98], [2.02, 1.73, 41.98], [1.37, 4.05, 41.37], [5.58, 1.08, 41.37], [2.66, 1.03, 39.77], [4.29, 4.03, 39.77], [4.92, 1.72, 39.19], [2.03, 4.7, 39.18], [1.35, 2.39, 38.65], [5.58, 11.28, 38.54], [2.67, 11.17, 36.81], [4.29, 2.25, 36.89], [4.89, 4.54, 36.35], [2.03, 1.6, 36.5], [1.29, 3.8, 36.1], [5.69, 0.9, 35.83], [2.75, 6.87, 56.61], [4.2, 9.84, 56.62], [4.88, 7.66, 56.0], [2.07, 10.63, 56.0], [1.36, 8.31, 55.64], [5.59, 5.34, 55.64], [2.67, 5.37, 53.86], [4.28, 8.34, 53.86], [4.93, 10.64, 53.29], [2.01, 7.68, 53.29], [1.36, 9.97, 52.7], [5.59, 7.0, 52.7], [2.66, 7.02, 51.09], [4.29, 9.99, 51.09], [4.93, 7.67, 50.48], [2.01, 10.64, 50.47], [1.37, 8.33, 49.86], [5.57, 5.35, 49.86], [2.66, 5.35, 48.25], [4.29, 8.32, 48.26], [4.93, 10.64, 47.65], [2.02, 7.67, 47.65], [1.37, 9.99, 47.03], [5.58, 7.02, 47.03], [2.66, 7.02, 45.43], [4.29, 9.99, 45.43], [4.93, 7.67, 44.81], [2.01, 10.64, 44.81], [1.37, 8.33, 44.2], [5.57, 5.35, 44.2], [2.66, 5.35, 42.59], [4.29, 8.32, 42.59], [4.93, 10.64, 41.98], [2.02, 7.67, 41.98], [1.37, 9.99, 41.37], [5.58, 7.02, 41.37], [2.67, 7.0, 39.73], [4.29, 9.95, 39.73], [4.93, 7.65, 39.12], [2.02, 10.62, 39.13], [1.37, 8.32, 38.51], [5.57, 5.36, 38.55], [2.68, 5.33, 36.84], [4.31, 8.23, 36.78], [4.98, 10.54, 36.38], [1.94, 7.61, 36.36], [1.32, 9.8, 35.66], [5.56, 6.85, 35.56]], "largest_force_eV_per_A": 0.057}, "notes_on_the_results": {"warnings": ["The slab of CaNb₂O₄ carries a field, by which its levels are put 0.46 eV higher at the interface than in its middle. The values are less sure for that.", "Alone, the slab of CaNb₂O₄ has states deep in its gap, as a face that isn't fully reconstructed does. Its bare levels, the dipole and the work may therefore be far from a real surface's, and so may the line-up where the crystals hardly bond.", "Alone, the slab of PtP₂ has states deep in its gap, as a face that isn't fully reconstructed does. Its bare levels, the dipole and the work may therefore be far from a real surface's, and so may the line-up where the crystals hardly bond.", "The joined cell has next to no gap in r²SCAN, so the offsets depend on how the states there are filled."]}, "run_times": ["structure search with the learned potential PET-MAD and D3 (236 atoms): 745 s on 16 vCPUs (AMD EPYC).", "r²SCAN+rVV10 potentials and edges of a bulk crystal in our DFT code, 2 runs (12 to 28 atoms): 4 to 12 s each on 16 vCPUs (AMD EPYC, Intel Xeon).", "HSE06 band edges of a bulk crystal in our DFT code (28 atoms): 9 s on 60 vCPUs (AMD EPYC).", "HSE06 band edges of a bulk crystal in our DFT code (12 atoms): 7 s on 16 vCPUs (AMD EPYC).", "r²SCAN+rVV10 relaxation of a slab in our DFT code, 5 runs (96 to 236 atoms): 176 to 3,179 s each on 16 vCPUs (AMD EPYC, Intel Xeon).", "r²SCAN+rVV10 single point of a slab in our DFT code, 5 runs (96 to 236 atoms): 101 to 825 s each on 16 vCPUs (AMD EPYC, Intel Xeon)."]}